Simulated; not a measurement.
{"material": "P4₂/mnm SnO₂(101) on I4₁/amd HfSiO₄(110)", "family": "junctions of semiconductors and insulators", "design": {"substrate": "HfSiO4", "film": "SnO2", "fit": 1}, "method": "One abrupt interface between two stoichiometric slabs in vacuum, at 0 K, with the film strained to the substrate. Indices are on the axes of each space group's standard setting. Each crystal was relaxed beforehand in r²SCAN+rVV10 in VASP. The learned potential PET-MAD ranked its faces and endings, and with D3 chose the arrangement, and but for magnetic metals and some other magnets set the film's thinning and inner displacements and each slab's far face, which DFT holds as they are. r²SCAN+rVV10 in our DFT code (PAW, 480 eV, dipole correction) relaxed up to 6 Å on each side of the interface, and the same atoms of each slab alone, for up to three pairs of endings. The values are those of the pair with the highest work of separation less the cost of its two cuts, which is the potential's less what the bare slabs gain in DFT. Band edges are those of the unstrained bulk crystals in HSE06, plus any spin–orbit shift from r²SCAN in VASP, lined up by the atoms' potentials in each slab's middle, and followed to the interface along any field there.", "check_against_measurements": {"summary": "The valence offsets were compared with published measurements on 103 pairs, whatever face was measured, and the conduction offsets on 40, many of them derived from measured gaps. They were 0.91 and 0.93 eV off (root mean square). Half of the valence offsets were within 0.38 eV, but 19 missed by over 1 eV, and the worst by 3.9 eV. Sorted afterwards, those with a face that is said to be made neutral by a partly filled plane, or with a warning of a field, did no better than predicting no change, and those with a gap of over 6 eV were about 1.2 eV off. The work and the dipole are unchecked. About a fifth of the library was added after this comparison: most of its magnets, ordered alloys and semimetals, every crystal of over 24 atoms, and those with Pr, Nd or a noble gas.", "properties": {"valence offset": {"bar": "missed, with a mean error in a change of 0.92 eV, against a bar of 0.35 and 1.76 for predicting no change", "least_change_taken_as_resolved": "0.95 eV"}, "conduction offset": {"bar": "missed, with a mean error in a change of 0.70 eV, against a bar of 0.35 and 1.42 for predicting no change", "least_change_taken_as_resolved": "0.95 eV"}}}, "warnings": ["Nothing tests how far the two crystals would react in time, or whether this interface could be grown. Other faces, endings or oxygen contents can give very different values."], "caution": "Some of these results are doubtful; see the notes after them.", "substrate": {"formula": "HfSiO4", "space_group": "I4_1/amd", "lattice_lengths_A": [6.557, 6.557, 5.963], "face": "(110)", "cells_in_the_ending": 1, "outer_planes_before_relaxing": "O₂, HfSi at 0.9 Å, O₂ at 1.7 Å, O₂ at 2.3 Å", "on_the_relaxed_bare_face": "each element's outermost atom lies at a depth of 0.0 Å for O, 0.8 Å for Si and 1.0 Å for Hf", "hse06_gap_eV": 7.29, "r2scan_rvv10_gap_without_spin_orbit_coupling_eV": 6.06, "spin_orbit_coupling_included": true, "bare_ionisation_energy_eV": 9.47, "bare_electron_affinity_eV": 2.18}, "film": {"formula": "SnO2", "space_group": "P4_2/mnm", "lattice_lengths_A": [4.752, 4.752, 3.205], "face": "(101)", "cells_in_the_ending": 1, "outer_planes_before_relaxing": "O₂, Sn₂ at 0.8 Å, O₂ at 1.6 Å, O₂ at 2.7 Å", "on_the_relaxed_bare_face": "each element's outermost atom lies at a depth of 0.0 Å for O and 0.9 Å for Sn", "note": "The lattice lengths are the unstrained crystal's, and the bare levels the strained film's.", "hse06_gap_eV": 2.85, "r2scan_rvv10_gap_without_spin_orbit_coupling_eV": 1.75, "spin_orbit_coupling_included": true, "bare_ionisation_energy_eV": 8.65, "bare_electron_affinity_eV": 5.8}, "fit": "2 cells of SnO₂(101) on 2 of HfSiO₄(110), with [10-1] along [001], in 55.3 Å² and 180 atoms; the film is strained by +4.0% and −2.4% in the plane and −0.4% along its normal", "values": {"valence_offset_eV": 0.31, "conduction_offset_eV": -4.12, "work_of_separation_J_per_m2": 2.18, "shortest_distance_across_A": 1.65, "interface_dipole_eV": -0.5, "alignment": "straddling (type I), with the lower conduction edge in SnO₂ and the higher valence edge in SnO₂"}, "standard_errors": {}, "definitions": {"valence_offset_eV": "The film's valence edge less the substrate's.", "conduction_offset_eV": "The film's conduction edge less the substrate's.", "work_of_separation_J_per_m2": "The energy to part the interface into two relaxed slabs, with the film still strained.", "shortest_distance_across_A": "The shortest distance between an atom of the substrate and one of the film.", "interface_dipole_eV": "How far joining raises the film's levels against the substrate's, from where a common vacuum level puts them."}, "search": ["the learned potential PET-MAD, with D3's dispersion, relaxed 32 placings, and has a work of separation of 2.12 J/m² for this one", "HfSiO₄ ends, before relaxing and in one cell of its face, in O₂, HfSi at 0.9 Å, O₂ at 1.7 Å, O₂ at 2.3 Å", "SnO₂ ends, before relaxing and in one cell of its face, in O₂, Sn₂ at 0.8 Å, O₂ at 1.6 Å, O₂ at 2.7 Å"], "other_endings": [], "bonding": "shortest distance across 1.65 Å (O–Si, the film's atom first); contacts within 1.17 times their covalent radii and 0.7 Å of both atoms' shortest: O–Si 3.6 per nm² at 1.65–1.73 Å, Sn–O 7.2 per nm² at 1.92–2.08 Å, O–Hf 3.6 per nm² at 2.13–2.14 Å", "structure": {"cell_A": [[3.225, 5.015, 0.0], [-7.8, 5.015, 0.0], [0.0, 0.0, 50.4]], "symbols": "O O Hf Si O O O O Hf Si O O O O Hf Si O O O O Hf Si O O O O Hf Si O O O O Hf Si O O O O Hf Si O O O O Hf Si O O O O Hf Si O O O O Hf Si O O O O Hf Si O O O O Hf Si O O O O Hf Si O O O O Hf Si O O O O Hf Si O O O O Hf Si O O O O Sn Sn O O O O Sn Sn O O O O Sn Sn O O O O Sn Sn O O O O Sn Sn O O O O Sn Sn O O O O Sn Sn O O O O Sn Sn O O O O Sn Sn O O O O Sn Sn O O O O Sn Sn O O O O Sn Sn O O O O Sn Sn O O O O Sn Sn O O", "substrate_atoms": 96, "positions_from_the_learned_potential_A": [[-3.63, 6.09, 6.98], [-0.93, 3.93, 6.96], [-5.05, 5.01, 8.02], [-3.43, 7.52, 7.76], [-4.78, 7.23, 8.71], [0.19, 2.81, 8.73], [-6.48, 5.44, 9.41], [1.9, 4.59, 9.42], [1.61, 2.51, 10.23], [-2.29, 5.02, 10.26], [-0.13, 1.36, 11.12], [-4.44, 8.67, 11.11], [0.61, 3.65, 11.71], [-5.18, 6.38, 11.71], [-3.43, 7.52, 12.57], [-5.04, 5.02, 12.57], [-0.84, 4.57, 13.43], [-3.74, 5.46, 13.43], [-4.88, 7.96, 14.03], [0.31, 2.07, 14.03], [-2.29, 5.02, 14.89], [1.61, 2.51, 14.89], [1.47, 3.88, 15.75], [-6.05, 6.15, 15.75], [-3.29, 6.15, 16.35], [-1.28, 3.88, 16.35], [-5.04, 5.02, 17.21], [-3.43, 7.52, 17.21], [-4.74, 7.08, 18.06], [0.16, 2.95, 18.06], [-6.5, 5.46, 18.67], [1.92, 4.57, 18.67], [1.61, 2.51, 19.52], [-2.29, 5.02, 19.52], [-0.14, 1.35, 20.4], [-4.41, 8.65, 20.38], [0.63, 3.62, 20.97], [-5.14, 6.37, 20.96], [-3.42, 7.55, 21.92], [-5.01, 5.02, 21.83], [-0.85, 4.56, 22.59], [-3.81, 5.56, 22.79], [-5.18, 8.11, 23.18], [0.2, 2.1, 23.34], [-7.75, 4.99, 24.09], [1.49, 2.56, 24.21], [-3.92, 8.59, 25.25], [-5.98, 6.12, 24.93], [-1.34, 1.08, 6.98], [-3.21, 8.94, 6.96], [0.47, 5.01, 8.02], [-1.14, 2.51, 7.76], [-2.49, 2.21, 8.71], [-2.1, 7.83, 8.73], [-0.97, 5.44, 9.41], [-3.61, 4.59, 9.42], [-3.9, 2.51, 10.23], [-0.0, 0.0, 10.26], [-2.42, 6.38, 11.12], [-2.15, 3.65, 11.11], [-4.91, 3.65, 11.71], [0.33, 6.38, 11.71], [-1.14, 2.51, 12.57], [0.47, 5.02, 12.57], [-6.35, 4.57, 13.43], [1.77, 5.46, 13.43], [-2.6, 2.95, 14.03], [-1.98, 7.08, 14.03], [3.22, 5.02, 14.89], [-3.9, 2.51, 14.89], [-4.04, 3.88, 15.75], [-0.54, 6.15, 15.75], [-1.0, 1.14, 16.35], [-3.57, 8.89, 16.35], [0.47, 5.02, 17.21], [-1.14, 2.51, 17.21], [-2.45, 2.07, 18.06], [-2.13, 7.96, 18.06], [-0.98, 5.46, 18.67], [-3.59, 4.57, 18.67], [-0.68, 7.52, 19.52], [3.22, 5.02, 19.52], [-2.42, 6.37, 20.43], [-2.14, 3.63, 20.34], [-4.87, 3.64, 21.01], [0.36, 6.34, 20.9], [-1.23, 2.5, 21.86], [0.48, 4.99, 21.79], [-6.34, 4.57, 22.64], [1.67, 5.5, 22.76], [-2.9, 3.07, 23.05], [-1.92, 7.1, 23.51], [-2.21, 5.06, 24.01], [-3.69, 2.46, 24.4], [-2.15, 3.31, 25.15], [-0.26, 5.9, 24.92], [-5.45, 6.62, 43.44], [-3.4, 8.85, 43.44], [-3.7, 7.09, 42.56], [-6.93, 5.62, 42.56], [2.2, 4.73, 41.85], [0.17, 2.49, 41.86], [-6.44, 5.05, 40.68], [-4.42, 7.29, 40.68], [-4.54, 5.34, 39.96], [-4.94, 9.15, 39.96], [1.21, 3.18, 39.15], [-0.82, 0.94, 39.15], [-4.22, 8.57, 38.1], [-5.36, 5.76, 38.1], [-5.56, 3.83, 37.31], [-5.9, 7.59, 37.31], [0.23, 1.59, 36.52], [1.37, 4.4, 36.52], [-5.23, 7.01, 35.46], [-6.37, 4.19, 35.46], [-3.34, 7.28, 34.67], [-6.9, 6.02, 34.67], [2.45, 5.04, 33.88], [0.36, 2.83, 33.88], [-6.24, 5.44, 32.81], [-4.15, 7.64, 32.81], [-4.35, 5.71, 32.02], [-4.69, 9.47, 32.02], [1.44, 3.47, 31.23], [-0.65, 1.27, 31.23], [-4.01, 8.86, 30.18], [-5.23, 6.09, 30.2], [-5.36, 4.15, 29.41], [-5.67, 7.94, 29.37], [0.4, 2.06, 28.54], [1.7, 4.76, 28.47], [-4.97, 7.23, 27.57], [-6.17, 4.52, 27.6], [-3.09, 7.6, 26.67], [-6.66, 6.29, 26.84], [-0.64, 0.85, 25.89], [1.06, 3.48, 25.51], [-1.55, 4.12, 43.44], [0.5, 6.34, 43.44], [0.2, 4.58, 42.56], [-3.03, 3.11, 42.56], [-1.7, 7.24, 41.85], [-3.73, 5.0, 41.86], [-2.54, 2.54, 40.68], [-0.52, 4.78, 40.68], [-0.64, 2.84, 39.96], [-1.04, 6.64, 39.96], [-2.69, 5.69, 39.15], [-4.72, 3.45, 39.15], [-0.32, 6.07, 38.1], [-1.46, 3.25, 38.1], [-1.66, 1.32, 37.31], [-2.0, 5.08, 37.31], [-3.67, 4.1, 36.52], [-2.53, 6.91, 36.52], [-1.33, 4.5, 35.46], [-2.47, 1.69, 35.46], [0.56, 4.77, 34.67], [-3.0, 3.51, 34.67], [-1.45, 7.55, 33.88], [-3.54, 5.34, 33.88], [-2.34, 2.93, 32.81], [-0.25, 5.13, 32.81], [-0.45, 3.2, 32.02], [-0.79, 6.96, 32.02], [-2.46, 5.98, 31.23], [-4.55, 3.77, 31.23], [-0.08, 6.33, 30.22], [-1.29, 3.56, 30.18], [-1.45, 1.63, 29.38], [-1.72, 5.43, 29.39], [-3.47, 4.58, 28.65], [-2.2, 7.26, 28.52], [-1.0, 4.72, 27.57], [-2.46, 2.04, 27.66], [0.76, 5.23, 26.62], [-2.83, 3.9, 26.9], [-4.47, 3.16, 25.78], [-3.02, 5.73, 25.86]], "relaxed_positions_A": [[-3.63, 6.09, 6.98], [-0.93, 3.93, 6.96], [-5.05, 5.01, 8.02], [-3.43, 7.52, 7.76], [-4.78, 7.23, 8.71], [0.19, 2.81, 8.73], [-6.48, 5.44, 9.41], [1.9, 4.59, 9.42], [1.61, 2.51, 10.23], [-2.29, 5.02, 10.26], [-0.13, 1.36, 11.12], [-4.44, 8.67, 11.11], [0.61, 3.65, 11.71], [-5.18, 6.38, 11.71], [-3.43, 7.52, 12.57], [-5.04, 5.02, 12.57], [-0.84, 4.57, 13.43], [-3.74, 5.46, 13.43], [-4.88, 7.96, 14.03], [0.31, 2.07, 14.03], [-2.29, 5.02, 14.89], [1.61, 2.51, 14.89], [1.47, 3.88, 15.75], [-6.05, 6.15, 15.75], [-3.29, 6.15, 16.35], [-1.28, 3.88, 16.35], [-5.04, 5.02, 17.21], [-3.43, 7.52, 17.21], [-4.74, 7.08, 18.06], [0.16, 2.95, 18.06], [-6.5, 5.46, 18.67], [1.92, 4.57, 18.67], [1.61, 2.51, 19.52], [-2.29, 5.02, 19.52], [-0.14, 1.35, 20.41], [-4.41, 8.66, 20.38], [0.63, 3.62, 20.97], [-5.14, 6.38, 20.97], [-3.42, 7.55, 21.9], [-5.01, 5.02, 21.84], [-0.85, 4.55, 22.6], [-3.8, 5.57, 22.79], [-5.18, 8.11, 23.18], [0.2, 2.1, 23.35], [-7.75, 4.98, 24.08], [1.49, 2.56, 24.21], [-3.93, 8.59, 25.25], [-5.98, 6.12, 24.93], [-1.34, 1.08, 6.98], [-3.21, 8.94, 6.96], [0.47, 5.01, 8.02], [-1.14, 2.51, 7.76], [-2.49, 2.21, 8.71], [-2.1, 7.83, 8.73], [-0.97, 5.44, 9.41], [-3.61, 4.59, 9.42], [-3.9, 2.51, 10.23], [-0.0, 0.0, 10.26], [-2.42, 6.38, 11.12], [-2.15, 3.65, 11.11], [-4.91, 3.65, 11.71], [0.33, 6.38, 11.71], [-1.14, 2.51, 12.57], [0.47, 5.02, 12.57], [-6.35, 4.57, 13.43], [1.77, 5.46, 13.43], [-2.6, 2.95, 14.03], [-1.98, 7.08, 14.03], [3.22, 5.02, 14.89], [-3.9, 2.51, 14.89], [-4.04, 3.88, 15.75], [-0.54, 6.15, 15.75], [-1.0, 1.14, 16.35], [-3.57, 8.89, 16.35], [0.47, 5.02, 17.21], [-1.14, 2.51, 17.21], [-2.45, 2.07, 18.06], [-2.13, 7.96, 18.06], [-0.98, 5.46, 18.67], [-3.59, 4.57, 18.67], [-0.68, 7.52, 19.52], [3.22, 5.02, 19.52], [-2.42, 6.37, 20.43], [-2.14, 3.63, 20.35], [-4.87, 3.64, 21.01], [0.35, 6.34, 20.91], [-1.22, 2.5, 21.85], [0.48, 4.99, 21.8], [-6.33, 4.57, 22.66], [1.67, 5.5, 22.77], [-2.91, 3.08, 23.05], [-1.92, 7.09, 23.52], [-2.21, 5.06, 24.0], [-3.69, 2.46, 24.41], [-2.14, 3.31, 25.16], [-0.26, 5.89, 24.93], [-5.45, 6.62, 43.44], [-3.4, 8.84, 43.44], [-3.7, 7.08, 42.56], [-6.92, 5.61, 42.56], [2.21, 4.72, 41.85], [0.17, 2.48, 41.86], [-6.44, 5.04, 40.68], [-4.42, 7.28, 40.68], [-4.54, 5.34, 39.96], [-4.94, 9.14, 39.96], [1.21, 3.17, 39.15], [-0.82, 0.93, 39.15], [-4.22, 8.57, 38.1], [-5.36, 5.75, 38.1], [-5.56, 3.82, 37.31], [-5.89, 7.58, 37.31], [0.23, 1.59, 36.52], [1.37, 4.4, 36.52], [-5.23, 7.0, 35.46], [-6.37, 4.19, 35.46], [-3.34, 7.27, 34.67], [-6.9, 6.01, 34.67], [2.45, 5.03, 33.88], [0.36, 2.83, 33.88], [-6.24, 5.43, 32.81], [-4.15, 7.63, 32.81], [-4.35, 5.7, 32.02], [-4.69, 9.46, 32.02], [1.44, 3.47, 31.23], [-0.65, 1.26, 31.23], [-4.0, 8.85, 30.19], [-5.23, 6.09, 30.21], [-5.35, 4.15, 29.41], [-5.67, 7.94, 29.36], [0.4, 2.06, 28.54], [1.7, 4.76, 28.47], [-4.96, 7.22, 27.57], [-6.16, 4.52, 27.61], [-3.09, 7.6, 26.67], [-6.66, 6.29, 26.84], [-0.63, 0.85, 25.9], [1.06, 3.48, 25.51], [-1.55, 4.11, 43.44], [0.5, 6.33, 43.44], [0.2, 4.57, 42.56], [-3.02, 3.1, 42.56], [-1.69, 7.23, 41.85], [-3.73, 4.99, 41.86], [-2.54, 2.53, 40.68], [-0.52, 4.78, 40.68], [-0.64, 2.83, 39.96], [-1.04, 6.63, 39.96], [-2.69, 5.68, 39.15], [-4.72, 3.44, 39.15], [-0.32, 6.06, 38.1], [-1.46, 3.25, 38.1], [-1.66, 1.31, 37.31], [-1.99, 5.07, 37.31], [-3.67, 4.09, 36.52], [-2.53, 6.9, 36.52], [-1.33, 4.49, 35.46], [-2.47, 1.68, 35.46], [0.56, 4.76, 34.67], [-3.0, 3.51, 34.67], [-1.45, 7.54, 33.88], [-3.54, 5.33, 33.88], [-2.34, 2.92, 32.81], [-0.25, 5.13, 32.81], [-0.45, 3.19, 32.02], [-0.79, 6.95, 32.02], [-2.46, 5.97, 31.23], [-4.55, 3.77, 31.23], [-0.07, 6.33, 30.22], [-1.29, 3.56, 30.19], [-1.44, 1.63, 29.38], [-1.71, 5.43, 29.38], [-3.47, 4.57, 28.66], [-2.19, 7.26, 28.53], [-0.99, 4.71, 27.58], [-2.46, 2.04, 27.66], [0.77, 5.24, 26.62], [-2.82, 3.9, 26.9], [-4.46, 3.15, 25.79], [-3.01, 5.72, 25.87]], "largest_force_eV_per_A": 0.073}, "notes_on_the_results": {"warnings": ["The joined cell has rearranged, moving an atom of O in HfSiO₄ by 2.4 Å, and another search could end elsewhere.", "The crystals have begun to react or mix, and the values include that. These atoms have lost at least half of their shortest bonds to their own crystal, and are bonded to the other: 1 O of HfSiO₄ (from Si to Sn)."]}, "run_times": ["structure search with the learned potential PET-MAD and D3 (180 atoms): 665 s on 16 vCPUs (AMD EPYC).", "r²SCAN+rVV10 potentials and edges of a bulk crystal in our DFT code, 2 runs (6 to 12 atoms): 6 to 7 s each on 16 vCPUs (AMD EPYC, Intel Xeon).", "HSE06 band edges of a bulk crystal in our DFT code, 2 runs (6 to 12 atoms): 5 to 29 s each on 16 vCPUs (AMD EPYC, Intel Xeon).", "r²SCAN+rVV10 relaxation of a slab in our DFT code, 3 runs (84 to 180 atoms): 62 to 507 s each on 16 vCPUs (AMD EPYC).", "r²SCAN+rVV10 single point of a slab in our DFT code, 3 runs (84 to 180 atoms): 22 to 149 s each on 16 vCPUs (AMD EPYC, Intel Xeon)."]}